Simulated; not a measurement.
{"material": "Cmcm ZrSi₂(010) on Fm-3m NaCl(100)", "family": "metals on semiconductors and insulators", "design": {"substrate": "NaCl", "film": "ZrSi2", "fit": 1}, "method": "One abrupt interface between two stoichiometric slabs in vacuum, at 0 K, with the film strained to the substrate. Indices are on the axes of each space group's standard setting. Each crystal was relaxed beforehand in r²SCAN+rVV10 in VASP. The learned potential PET-MAD ranked its faces and endings, and with D3 chose the arrangement, and but for magnetic metals and some other magnets set the film's thinning and inner displacements and each slab's far face, which DFT holds as they are. r²SCAN+rVV10 in our DFT code (PAW, 480 eV, dipole correction) relaxed up to 6 Å on each side of the interface, and the same atoms of each slab alone, for up to three pairs of endings. The values are those of the pair with the highest work of separation less the cost of its two cuts, which is the potential's less what the bare slabs gain in DFT. That pair's bare film is then compared, by its shape, with a table, made once beforehand, of the substrates that this library's calculations relaxed for the same cut of its face. Here the most like of them lies clearly above the lowest in a cell that tiles this one, of those with no more paired anions. So the film is also started from that lowest slab, strained to fit, and relaxed and run in the same way as the search's. It ends 0.14 J/m² lower, so the work of separation, the film's bare levels and the dipole are that film's. Band edges are those of the unstrained bulk crystals in HSE06, plus any spin–orbit shift, lined up by the atoms' potentials in each slab's middle, and followed to the interface along any field there.", "check_against_measurements": {"summary": "The barriers were compared with published measurements on 249 pairs, whatever face was measured and with a pair's two barriers related by its measured gap, and were 0.45 eV off for electrons and 0.53 for holes (root mean square), with the largest misses on wide gaps. Their differences between two substrates under one metal beat predicting none, though for electrons only narrowly without the gaps of over 5 eV, but those between two metals on one substrate didn't: they were 0.44 eV off against 0.38, though 70% of those measured at 0.2 eV or more had the right sign. The works were compared with those of 62 pairs, mostly from liquid drops on ceramics or glass and then raised by 28% (the median by which the solid metals' calculated surface energies exceed their liquids' measured surface tensions), and were 0.76 J/m² too high on average, most of all on nitrides, SiC and diamond, and their differences were worse than predicting none (1.04 against 0.54 J/m²). The dipole is unchecked. Where two metals' barriers were calculated to differ by 0.65 eV or more, the measured difference was typically a third of that, so a ranking of metals is the calculation's, and may not hold in real contacts. The 25 electron barriers that were calculated at 0.6 eV or less, with 1.5 eV or more for holes, were 0.5 eV too low on average. About a fifth of the library was added after this comparison: most of its magnets, ordered alloys and semimetals, every crystal of over 24 atoms, and those with Pr, Nd or a noble gas. Eleven electron barriers with those metals, seven of them Cr's, were then 0.77 eV off, or 0.43 without Cr on BN, which was 2.2 eV too low. Three more were stopped unfinished.", "properties": {"electron barrier": {"bar": "missed, with an error in a change of substrate of 0.63 eV, against a bar of 0.40 and 1.31 for predicting no change", "least_change_taken_as_resolved": "0.65 eV"}, "hole barrier": {"bar": "missed, with an error in a change of substrate of 0.80 eV, against a bar of 0.40 and 1.71 for predicting no change", "least_change_taken_as_resolved": "0.8 eV"}}, "failed": {"a barrier's change between two metals on one substrate": "an error of 0.44 eV, against a bar of 0.40 and 0.38 for predicting no change", "work of separation": "an error in a change of 1.04 J/m², against a bar of 0.45 and 0.54 for predicting no change"}}, "known_limit": "Against measurements of liquid metals on crystals with a gap, this method's works of separation did worse than predicting no change. They are those of ideal, clean faces, and can be many times the measured ones, above all on diamond, SiC and nitrides. Our DFT code often warns that a k-mesh, which is shifted off Γ, lacks the crystal's symmetry. For 107 bulk crystals with that warning, the HSE06 gaps were within 0.1 eV of VASP's. Its effect on the slabs is untested.", "warnings": ["Nothing tests how far the two crystals would react in time, or whether this interface could be grown. Other faces, endings or oxygen contents can give very different values."], "caution": "Some of these results are doubtful; see the notes after them.", "substrate": {"formula": "NaCl", "space_group": "Fm-3m", "lattice_lengths_A": [5.551, 5.551, 5.551], "face": "(100)", "cells_in_the_ending": 1, "outer_planes_before_relaxing": "NaCl, NaCl at 2.8 Å", "on_the_relaxed_bare_face": "each element's outermost atom lies at a depth of 0.0 Å for Cl and 0.1 Å for Na", "hse06_gap_eV": 6.69, "r2scan_rvv10_gap_without_spin_orbit_coupling_eV": 6.02, "spin_orbit_coupling_included": false, "bare_ionisation_energy_eV": 7.54, "bare_electron_affinity_eV": 0.86}, "film": {"formula": "ZrSi2", "space_group": "Cmcm", "lattice_lengths_A": [3.682, 14.811, 3.664], "face": "(010)", "cells_in_the_ending": 1, "outer_planes_before_relaxing": "Zr, Si at 0.8 Å, Si at 2.3 Å", "on_the_relaxed_bare_face": "each element's outermost atom lies at a depth of 0.0 Å for Si and 0.7 Å for Zr", "note": "The lattice lengths are the unstrained crystal's, and the bare levels the strained film's.", "bare_work_function_eV": 3.93}, "fit": "9 cells of ZrSi₂(010) on 8 of NaCl(100), with [100] along [001], in 123.3 Å² and 220 atoms; the film is strained by +1.0% and +0.5% in the plane and −0.4% along its normal", "values": {"electron_barrier_eV": 1.46, "hole_barrier_eV": 5.23, "work_of_separation_J_per_m2": 0.41, "shortest_distance_across_A": 2.8, "interface_dipole_eV": null}, "standard_errors": {}, "definitions": {"electron_barrier_eV": "The substrate's conduction edge less the Fermi level.", "hole_barrier_eV": "The Fermi level less the substrate's valence edge.", "work_of_separation_J_per_m2": "The energy to part the interface into two relaxed slabs, with the film still strained.", "shortest_distance_across_A": "The shortest distance between an atom of the substrate and one of the film.", "interface_dipole_eV": "How far joining raises the film's levels against the substrate's, from where a common vacuum level puts them."}, "search": ["the learned potential PET-MAD, with D3's dispersion, relaxed 30 placings of 3 pairs of endings, and has a work of separation of 0.59 J/m² for this one, against its own bare slabs", "NaCl ends, before relaxing and in one cell of its face, in NaCl, NaCl at 2.8 Å", "ZrSi₂ ends, before relaxing and in one cell of its face, in Zr, Si at 0.8 Å, Si at 2.3 Å"], "other_endings": ["with ZrSi₂ ending in Si, Zr at 0.8 Å, Si₂ at 2.9 Å, the search's own cells rank 0.15 J/m² behind in the same DFT, and that pair was taken no further", "with ZrSi₂ ending in Si₂, Zr at 2.1 Å, Si at 2.9 Å, the search's own cells rank 0.19 J/m² behind in the same DFT, and that pair was taken no further"], "bonding": "shortest distance across 2.80 Å (Si–Cl, the film's atom first); contacts within 1.17 times their covalent radii and 0.7 Å of both atoms' shortest: Zr–Cl 6.5 per nm² at 2.85–3.22 Å, Zr–Na 9.7 per nm² at 3.29–3.63 Å", "structure": {"cell_A": [[7.851, 7.851, 0.0], [-7.851, 7.851, 0.0], [0.0, 0.0, 46.08]], "symbols": "Na Cl Na Cl Na Cl Na Cl Na Cl Na Cl Na Cl Na Cl Na Cl Na Cl Na Cl Na Cl Na Cl Na Cl Na Cl Na Cl Na Cl Na Cl Na Cl Na Cl Na Cl Na Cl Na Cl Na Cl Na Cl Na Cl Na Cl Na Cl Na Cl Na Cl Na Cl Na Cl Na Cl Na Cl Na Cl Na Cl Na Cl Na Cl Na Cl Na Cl Na Cl Na Cl Na Cl Na Cl Na Cl Na Cl Na Cl Na Cl Na Cl Na Cl Na Cl Na Cl Na Cl Na Cl Na Cl Na Cl Si Si Zr Si Si Zr Si Si Zr Si Si Zr Si Si Zr Si Si Zr Si Si Zr Si Si Zr Si Si Zr Si Si Zr Si Si Zr Si Si Zr Si Si Zr Si Si Zr Si Si Zr Si Si Zr Si Si Zr Si Si Zr Si Si Zr Si Si Zr Si Si Zr Si Si Zr Si Si Zr Si Si Zr Si Si Zr Si Si Zr Si Si Zr Si Si Zr Si Si Zr Si Si Zr Si Si Zr Si Si Zr Si Si Zr Si Si Zr Si Si Zr Si Si Zr", "substrate_atoms": 112, "positions_from_the_learned_potential_A": [[0.0, 7.85, 7.07], [-1.96, 5.89, 6.96], [-1.95, 5.89, 9.77], [-3.92, 7.85, 9.8], [-3.93, 3.93, 12.57], [-1.96, 5.89, 12.57], [-1.96, 5.89, 15.35], [-0.0, 3.93, 15.35], [-3.93, 3.93, 18.12], [-1.96, 5.89, 18.12], [-1.97, 5.89, 20.82], [-3.9, 3.97, 20.94], [3.87, 11.76, 23.68], [-1.97, 5.89, 24.11], [0.0, 11.78, 7.07], [-1.96, 9.81, 6.96], [-1.95, 9.82, 9.77], [-3.92, 11.78, 9.8], [-3.93, 7.85, 12.57], [-1.96, 9.81, 12.57], [-1.96, 9.81, 15.35], [-0.0, 7.85, 15.35], [-3.93, 7.85, 18.12], [-1.96, 9.81, 18.12], [-1.93, 9.82, 20.84], [-3.94, 7.86, 21.01], [-4.02, 7.89, 23.67], [-1.8, 9.82, 23.88], [-3.92, 11.78, 7.07], [-5.89, 9.81, 6.96], [-5.88, 9.82, 9.77], [0.0, 3.92, 9.8], [0.0, 0.0, 12.57], [1.96, 1.96, 12.57], [1.96, 1.96, 15.35], [-3.93, 7.85, 15.35], [0.0, 0.0, 18.12], [1.96, 1.96, 18.12], [1.95, 1.97, 20.79], [-0.01, 0.01, 21.0], [-7.81, 7.88, 23.66], [1.93, 1.98, 23.81], [3.93, 7.85, 7.07], [1.97, 5.89, 6.96], [1.97, 5.89, 9.77], [0.0, 7.85, 9.8], [0.0, 3.93, 12.57], [1.96, 5.89, 12.57], [1.96, 5.89, 15.35], [3.93, 3.93, 15.35], [0.0, 3.93, 18.12], [1.96, 5.89, 18.12], [1.95, 5.93, 20.84], [-0.01, 3.93, 21.01], [-0.02, 3.86, 23.68], [1.94, 6.1, 23.9], [-3.92, 3.92, 7.07], [1.97, 9.81, 6.96], [1.97, 9.82, 9.77], [0.0, 11.78, 9.8], [0.0, 7.85, 12.57], [1.96, 9.81, 12.57], [1.96, 9.81, 15.35], [3.93, 7.85, 15.35], [0.0, 7.85, 18.12], [1.96, 9.81, 18.12], [1.95, 9.82, 20.76], [-0.05, 7.81, 20.94], [-0.0, 7.88, 23.67], [1.94, 9.82, 23.36], [-3.92, 7.85, 7.07], [-5.89, 5.89, 6.96], [-5.88, 5.89, 9.77], [-7.85, 7.85, 9.8], [0.0, 11.78, 12.57], [-5.89, 5.89, 12.57], [1.96, 13.74, 15.35], [-3.93, 3.93, 15.35], [0.0, 11.78, 18.12], [1.96, 13.74, 18.12], [1.95, 13.7, 20.84], [-0.05, 11.82, 20.94], [0.0, 11.76, 23.67], [1.93, 13.57, 23.87], [-7.85, 7.85, 7.07], [-1.96, 13.74, 6.96], [-1.95, 13.74, 9.77], [3.93, 7.85, 9.8], [3.93, 3.93, 12.57], [5.89, 5.89, 12.57], [5.89, 5.89, 15.35], [-0.0, 11.78, 15.35], [3.93, 3.93, 18.12], [-1.96, 13.74, 18.12], [5.87, 5.89, 20.84], [3.9, 3.92, 21.0], [-3.95, 11.71, 23.65], [5.83, 5.89, 24.03], [0.0, 3.92, 7.07], [-1.96, 1.96, 6.96], [-1.95, 1.97, 9.77], [-3.92, 3.92, 9.8], [3.93, 7.85, 12.57], [-1.96, 1.96, 12.57], [-1.96, 1.96, 15.35], [7.85, 7.85, 15.35], [3.93, 7.85, 18.12], [-1.96, 1.96, 18.12], [5.83, 9.82, 20.84], [3.95, 7.82, 20.92], [3.88, 7.89, 23.65], [5.68, 9.82, 23.86], [3.22, 3.34, 39.12], [-4.63, 8.57, 39.12], [-3.33, 9.88, 36.96], [1.91, 2.03, 36.22], [-2.02, 11.19, 34.67], [3.22, 3.34, 33.88], [4.53, 4.65, 31.75], [-3.32, 9.88, 31.75], [-4.64, 8.58, 29.63], [3.21, 3.32, 28.76], [-3.36, 9.87, 27.12], [4.57, 4.7, 26.78], [5.83, 5.96, 39.12], [-2.01, 11.18, 39.12], [-0.71, 12.5, 36.96], [4.53, 4.65, 36.22], [0.6, 13.8, 34.67], [5.83, 5.95, 33.88], [7.14, 7.26, 31.75], [-0.7, 12.5, 31.75], [-2.01, 11.19, 29.63], [5.83, 5.95, 28.83], [-0.69, 12.47, 27.16], [7.1, 7.22, 26.8], [0.6, 0.73, 39.12], [0.61, 13.8, 39.12], [-5.94, 7.26, 36.96], [7.14, 7.27, 36.22], [-4.63, 8.57, 34.67], [0.6, 0.72, 33.88], [1.91, 2.03, 31.75], [-5.94, 7.26, 31.75], [0.6, 13.79, 29.63], [0.62, 0.73, 28.76], [-5.93, 7.3, 27.12], [1.91, 2.02, 26.6], [-2.02, 8.58, 39.12], [-2.01, 5.95, 39.12], [-0.71, 7.26, 36.96], [-3.33, 7.27, 36.22], [0.6, 8.57, 34.67], [-2.02, 8.57, 33.88], [-0.71, 9.88, 31.75], [-0.7, 7.26, 31.75], [-2.02, 5.95, 29.64], [-2.01, 8.59, 28.78], [-0.65, 7.32, 27.18], [-0.78, 9.88, 26.62], [0.6, 11.19, 39.12], [0.61, 8.57, 39.12], [1.91, 9.88, 36.96], [-0.71, 9.88, 36.22], [3.22, 11.19, 34.67], [0.6, 11.19, 33.88], [1.91, 12.5, 31.75], [1.91, 9.88, 31.75], [0.61, 8.58, 29.62], [0.62, 11.16, 28.69], [1.9, 9.88, 26.97], [1.9, 12.57, 26.63], [-4.63, 5.96, 39.12], [3.22, 11.18, 39.12], [-3.33, 4.65, 36.96], [1.91, 12.5, 36.22], [-2.02, 5.95, 34.67], [-4.63, 5.95, 33.88], [-3.32, 7.26, 31.75], [-3.32, 4.65, 31.75], [3.21, 11.18, 29.62], [-4.66, 5.95, 28.78], [-3.39, 4.58, 27.17], [-3.25, 7.19, 26.8], [0.6, 5.96, 39.12], [0.61, 3.33, 39.12], [1.91, 4.65, 36.96], [-0.71, 4.65, 36.22], [3.22, 5.95, 34.67], [0.6, 5.95, 33.88], [1.91, 7.26, 31.75], [1.91, 4.65, 31.75], [0.61, 3.33, 29.63], [0.62, 5.96, 28.78], [1.89, 4.61, 27.15], [1.92, 7.19, 26.62], [3.22, 8.58, 39.12], [3.22, 5.95, 39.12], [4.52, 7.26, 36.96], [1.91, 7.27, 36.22], [5.84, 8.57, 34.67], [3.22, 8.57, 33.88], [4.53, 9.88, 31.75], [4.53, 7.26, 31.75], [3.21, 5.96, 29.63], [3.2, 8.59, 28.69], [4.5, 7.28, 27.15], [4.6, 9.86, 26.63], [-2.02, 3.34, 39.12], [5.84, 8.57, 39.12], [-0.71, 2.03, 36.96], [4.53, 9.88, 36.22], [0.6, 3.34, 34.67], [-2.02, 3.34, 33.88], [-0.71, 4.65, 31.75], [-0.7, 2.03, 31.75], [5.82, 8.58, 29.63], [-2.02, 3.32, 28.78], [-0.67, 2.05, 27.13], [-0.79, 4.72, 26.77]], "relaxed_positions_A": [[0.0, 7.85, 7.07], [-1.96, 5.89, 6.96], [-1.95, 5.89, 9.77], [-3.92, 7.85, 9.8], [-3.93, 3.93, 12.57], [-1.96, 5.89, 12.57], [-1.96, 5.89, 15.35], [0.0, 3.93, 15.35], [-3.93, 3.93, 18.12], [-1.96, 5.89, 18.12], [-1.97, 5.9, 20.94], [-3.89, 3.98, 20.88], [3.86, 11.76, 23.76], [-1.98, 5.91, 24.21], [0.0, 11.78, 7.07], [-1.96, 9.81, 6.96], [-1.95, 9.82, 9.77], [-3.92, 11.78, 9.8], [-3.93, 7.85, 12.57], [-1.96, 9.81, 12.57], [-1.96, 9.81, 15.35], [0.0, 7.85, 15.35], [-3.93, 7.85, 18.12], [-1.96, 9.81, 18.12], [-1.94, 9.82, 20.95], [-3.93, 7.86, 20.97], [-3.99, 7.92, 23.74], [-1.85, 9.84, 23.73], [-3.92, 11.78, 7.07], [-5.89, 9.81, 6.96], [-5.88, 9.82, 9.77], [0.0, 3.92, 9.8], [0.0, 0.0, 12.57], [1.96, 1.96, 12.57], [1.96, 1.96, 15.35], [-3.93, 7.85, 15.35], [0.0, 0.0, 18.12], [1.96, 1.96, 18.12], [1.95, 1.97, 20.89], [-0.01, 0.01, 20.97], [-7.81, 7.93, 23.74], [1.94, 1.99, 23.69], [3.93, 7.85, 7.07], [1.97, 5.89, 6.96], [1.97, 5.89, 9.77], [0.0, 7.85, 9.8], [0.0, 3.93, 12.57], [1.96, 5.89, 12.57], [1.96, 5.89, 15.35], [3.93, 3.93, 15.35], [0.0, 3.93, 18.12], [1.96, 5.89, 18.12], [1.95, 5.93, 20.96], [-0.01, 3.94, 20.97], [0.01, 3.9, 23.73], [1.95, 6.04, 23.76], [-3.92, 3.92, 7.07], [1.97, 9.81, 6.96], [1.97, 9.82, 9.77], [0.0, 11.78, 9.8], [0.0, 7.85, 12.57], [1.96, 9.81, 12.57], [1.96, 9.81, 15.35], [3.93, 7.85, 15.35], [0.0, 7.85, 18.12], [1.96, 9.81, 18.12], [1.95, 9.82, 20.7], [-0.05, 7.82, 20.88], [0.02, 7.91, 23.76], [1.94, 9.83, 23.19], [-3.92, 7.85, 7.07], [-5.89, 5.89, 6.96], [-5.88, 5.89, 9.77], [-7.85, 7.85, 9.8], [0.0, 11.78, 12.57], [-5.89, 5.89, 12.57], [1.96, 13.74, 15.35], [-3.93, 3.93, 15.35], [0.0, 11.78, 18.12], [1.96, 13.74, 18.12], [1.95, 13.71, 20.95], [-0.06, 11.83, 20.88], [0.03, 11.74, 23.74], [1.93, 13.63, 23.74], [-7.85, 7.85, 7.07], [-1.96, 13.74, 6.96], [-1.95, 13.74, 9.77], [3.93, 7.85, 9.8], [3.93, 3.93, 12.57], [5.89, 5.89, 12.57], [5.89, 5.89, 15.35], [0.0, 11.78, 15.35], [3.93, 3.93, 18.12], [-1.96, 13.74, 18.12], [5.88, 5.9, 20.93], [3.92, 3.94, 20.97], [-3.99, 11.73, 23.74], [5.86, 5.91, 24.23], [0.0, 3.92, 7.07], [-1.96, 1.96, 6.96], [-1.95, 1.97, 9.77], [-3.92, 3.92, 9.8], [3.93, 7.85, 12.57], [-1.96, 1.96, 12.57], [-1.96, 1.96, 15.35], [7.85, 7.85, 15.35], [3.93, 7.85, 18.12], [-1.96, 1.96, 18.12], [5.84, 9.82, 20.95], [3.96, 7.81, 20.88], [3.85, 7.93, 23.75], [5.73, 9.83, 23.72], [3.23, 3.31, 39.21], [-4.61, 8.54, 39.21], [-3.31, 9.85, 37.05], [1.92, 2.0, 36.31], [-2.0, 11.16, 34.76], [3.23, 3.31, 33.97], [4.54, 4.62, 31.84], [-3.3, 9.85, 31.84], [-4.66, 8.58, 29.71], [3.27, 3.31, 28.72], [-3.32, 9.87, 26.9], [4.64, 4.71, 26.83], [5.85, 5.93, 39.21], [-2.0, 11.15, 39.21], [-0.69, 12.47, 37.05], [4.54, 4.62, 36.31], [0.62, 13.77, 34.76], [5.85, 5.93, 33.97], [7.16, 7.23, 31.84], [-0.69, 12.47, 31.84], [-1.96, 11.16, 29.72], [5.85, 5.93, 28.97], [-0.64, 12.42, 27.48], [7.07, 7.14, 26.82], [0.62, 0.7, 39.21], [0.62, 13.77, 39.21], [-5.93, 7.23, 37.05], [7.16, 7.24, 36.31], [-4.62, 8.54, 34.76], [0.62, 0.69, 33.97], [1.93, 2.0, 31.84], [-5.92, 7.23, 31.84], [0.62, 13.75, 29.72], [0.6, 0.69, 28.7], [-5.94, 7.26, 26.95], [1.93, 2.0, 26.54], [-2.0, 8.55, 39.21], [-2.0, 5.92, 39.21], [-0.69, 7.23, 37.05], [-3.31, 7.24, 36.31], [0.62, 8.54, 34.76], [-2.0, 8.54, 33.97], [-0.69, 9.85, 31.84], [-0.69, 7.23, 31.84], [-2.0, 5.93, 29.72], [-2.06, 8.6, 28.84], [-0.64, 7.28, 27.4], [-0.68, 9.84, 26.73], [0.62, 11.17, 39.21], [0.62, 8.54, 39.21], [1.92, 9.85, 37.05], [-0.69, 9.85, 36.31], [3.24, 11.16, 34.76], [0.62, 11.16, 33.97], [1.93, 12.47, 31.84], [1.93, 9.85, 31.84], [0.57, 8.49, 29.75], [0.76, 11.02, 28.75], [1.93, 9.85, 26.0], [1.94, 12.46, 26.73], [-4.62, 5.93, 39.21], [3.24, 11.15, 39.21], [-3.31, 4.62, 37.05], [1.92, 12.47, 36.31], [-2.0, 5.92, 34.76], [-4.62, 5.93, 33.97], [-3.31, 7.23, 31.84], [-3.3, 4.62, 31.84], [3.29, 11.21, 29.75], [-4.67, 5.99, 28.85], [-3.35, 4.57, 27.41], [-3.27, 7.2, 26.87], [0.62, 5.93, 39.21], [0.62, 3.3, 39.21], [1.92, 4.62, 37.05], [-0.69, 4.62, 36.31], [3.24, 5.92, 34.76], [0.62, 5.93, 33.97], [1.93, 7.23, 31.84], [1.93, 4.62, 31.84], [0.67, 3.27, 29.7], [0.66, 5.87, 28.86], [1.94, 4.6, 27.02], [1.92, 7.24, 26.74], [3.23, 8.55, 39.21], [3.24, 5.92, 39.21], [4.54, 7.23, 37.05], [1.92, 7.24, 36.31], [5.85, 8.54, 34.76], [3.23, 8.54, 33.97], [4.54, 9.85, 31.84], [4.55, 7.23, 31.84], [3.23, 5.95, 29.72], [3.1, 8.68, 28.75], [4.5, 7.28, 27.47], [4.54, 9.86, 26.74], [-2.0, 3.31, 39.21], [5.86, 8.54, 39.21], [-0.69, 2.0, 37.05], [4.54, 9.85, 36.31], [0.62, 3.31, 34.76], [-2.0, 3.31, 33.97], [-0.69, 4.62, 31.84], [-0.69, 2.0, 31.84], [5.82, 8.55, 29.72], [-1.93, 3.26, 28.85], [-0.67, 1.98, 26.91], [-0.73, 4.66, 26.86]], "largest_force_eV_per_A": 0.046}, "notes_on_the_results": {"warnings": ["The joined cell has rearranged, moving an atom of Si in ZrSi₂ by 1.4 Å, and another search could end elsewhere.", "Alone, the slab of ZrSi₂ has rearranged, moving an atom of Si by 1.3 Å. Its bare levels are that slab's, and the work is measured against it.", "The joined cell is the search's own, and wasn't started again from the lower bare film, so it may not be the lowest. A lower one would have a higher work, and could have another line-up and dipole.", "The comparison with measurements had each search's own bare slabs and joined cell, so it doesn't test a work that is found this way."], "why_null": "Values of interface_dipole_eV that aren't known to be sound are left out."}, "run_times": ["structure search with the learned potential PET-MAD and D3 (220 atoms): 231 s on 16 vCPUs (AMD EPYC).", "r²SCAN+rVV10 potentials and edges of a bulk crystal in our DFT code (2 atoms): 4 s on 16 vCPUs (AMD EPYC).", "HSE06 band edges of a bulk crystal in our DFT code (2 atoms): 5 s on 16 vCPUs (Intel Xeon).", "r²SCAN+rVV10 relaxation of a slab in our DFT code, 7 runs (108 to 220 atoms): 62 to 1,584 s each on 16 vCPUs (Intel Xeon).", "r²SCAN+rVV10 single point of a slab in our DFT code, 3 runs (220 atoms): 198 to 373 s each on 60 vCPUs (AMD EPYC, Intel Xeon).", "r²SCAN+rVV10 single point of a slab in our DFT code, 4 runs (108 to 112 atoms): 77 to 212 s each on 16 vCPUs (Intel Xeon).", "r²SCAN+rVV10 relaxation of the film that starts from the table's slab in our DFT code (108 atoms): 234 s on 16 vCPUs (Intel Xeon).", "r²SCAN+rVV10 single point of the film that starts from the table's slab in our DFT code (108 atoms): 416 s on 16 vCPUs (Intel Xeon).", "HSE06 band edges of NaCl, at listed points and over the zone, in our DFT code (2 atoms): 6 s on 16 vCPUs (AMD EPYC)."]}